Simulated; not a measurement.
{"property": "segregation of a dopant, solute or vacancy to a planar fault", "host": "HfN", "host_structure": "rock-salt", "fault": "coherent twin boundary through the cations on (1 1 1)", "guest": "C on a site of N", "series": ["Guests on sites of N at the coherent twin boundary through the cations on (1 1 1) in rock-salt HfN"], "definition": "A segregation energy is that of the cell with the guest at a site, less that with it at the reference, 9.2 Å from the fault's middle. A negative one means that the fault binds the guest. The crystal is mirrored across the boundary.", "method": "r²SCAN, with plane waves and PAW, in a fixed periodic cell of 252 sites, in which the faults lie 18 Å apart and the guest 9.6 Å from its images. The learned potential PET-MAD, which knows no charge, relaxed 12 starts, with the guest or its neighbours pushed off each site. r²SCAN relaxed every atom, from each ideal site, keeping each start's symmetry. The plane waves faded out smoothly about a cutoff of 510 eV, with Gaussian smearing of 0.2 eV, and energies are taken to zero width. It was relaxed on 3×3×1 k-points, and its energy is on 8×8×2. The DFT code's search for lower electronic states ran on each final structure, on the coarser mesh, and included magnetic ones. PBEsol and RPBE repeated the main sites as single points on r²SCAN's structures, at 480 and 480 eV. The structures were scaled by 0.995 for PBEsol and 1.011 for RPBE, which brings the pure host to that functional's own volume. There is no spin–orbit coupling, and no vibration or temperature. Neighbours are listed out to 2.76 Å, or to 1.22 times the nearest one's distance if that is more.", "known_errors": "These segregation energies haven't been checked against measurements. Wider or longer cells, or denser k-meshes, moved the energies of ten substitutional solutes in nonmagnetic elemental metals by 0.005 eV (5%) on average, and at most by 0.02. Larger cells weren't tried in compounds. A search with three times the starts and no symmetry changed one of 13 cases drawn at random, none of them an interstitial, by over 0.01 eV. That was Ni in TiN, by 0.06, which can leave its site in several directions. A metal's expansion is an estimate, corrected by the finer mesh's stress and a guessed stiffness, and can differ by 0.05 Å from its relaxed structure's.", "doubts": ["Some of these results are doubtful; see the notes after them."], "segregation_energy_on_the_site_nearest_the_fault's_middle_eV": {"r2SCAN": 0.159, "PBEsol": 0.103, "RPBE": 0.13}, "agreement": "The methods agree on the sign. They span 0.056, or 43% of their mean size.", "lowest_site_near_the_fault": {"height_ang": -3.94, "segregation_energy_eV": {"r2SCAN": -0.026, "PBEsol": -0.031, "RPBE": -0.025}}, "sites": [{"height_ang": -1.39, "segregation_energy_eV": {"r2SCAN": 0.159, "PBEsol": 0.103, "RPBE": 0.13}, "r2SCAN": {"without_the_guest": {"neighbours_ang": "3 Hf at 2.235, 3 Hf at 2.313", "bader_charge_e": -1.96}, "neighbours_ang": "3 Hf at 2.213, 3 Hf at 2.305", "move_off_the_site_ang": 0.02, "bader_charge_e": -2.24, "segregation_on_the_coarser_mesh_eV": 0.196}}, {"height_ang": -3.94, "segregation_energy_eV": {"r2SCAN": -0.026, "PBEsol": -0.031, "RPBE": -0.025}, "r2SCAN": {"without_the_guest": {"neighbours_ang": "3 Hf at 2.255, 3 Hf at 2.279", "bader_charge_e": -2.02}, "neighbours_ang": "3 Hf at 2.231, 3 Hf at 2.245", "move_off_the_site_ang": 0.01, "bader_charge_e": -2.32, "segregation_on_the_coarser_mesh_eV": -0.004}}, {"height_ang": -6.58, "segregation_energy_eV": {"r2SCAN": -0.045}, "r2SCAN": {"without_the_guest": {"neighbours_ang": "6 Hf at 2.258", "bader_charge_e": -2.03}, "neighbours_ang": "6 Hf at 2.236", "move_off_the_site_ang": 0.0, "bader_charge_e": -2.32, "segregation_on_the_coarser_mesh_eV": -0.031}}, {"height_ang": -9.18, "role": "the reference", "stands_at_eV": 0.0, "r2SCAN": {"without_the_guest": {"neighbours_ang": "6 Hf at 2.265", "bader_charge_e": -2.02}, "neighbours_ang": "6 Hf at 2.239", "move_off_the_site_ang": 0.0, "bader_charge_e": -2.32}}], "change_in_the_fault's_energy_for_each_percent_of_those_sites_mJ_per_m2": {"about": "It's an estimate for dilute guests spread at random, with no segregation. One part sums the energies on the 4 atomic planes of N nearest the fault, and is uncertain by about 3.3, from the reference alone. The other is from the fault's own stress, as each per cent changes the lattice by +0.026%, taken as alike along all axes.", "r2SCAN": 6.4, "its_parts": {"from_the_sites": 4.8, "from_the_lattice": 1.6}}, "relaxation_volume_at_the_reference_from_the_cell's_pressure_r2SCAN_ang3": 1.8, "clean_fault_r2SCAN": {"energy_mJ_per_m2": -98.4, "expansion_along_the_normal_ang": 0.09, "volume_for_each_site_ang3": 11.64}, "perfect_crystal_r2SCAN": {"space_group": "Fm-3m (225)", "unstrained_cell_to_which_the_indices_refer": {"a_ang": 4.526, "b_ang": 4.526, "c_ang": 4.526, "alpha": 90.0, "beta": 90.0, "gamma": 90.0}, "bulk_modulus_at_fixed_shape_and_sites_GPa": 282}, "structures_r2SCAN": {"about": "The atoms are those nearest the guest, in Å from it, with z along the fault's normal.", "cell_ang": [[9.6, 0.0, 0.0], [-4.8, 8.314, 0.0], [0.0, 0.0, 36.737]], "at_a_height_of_-1.39_ang": ["C 0.000 0.000 0.000", "Hf 1.583 -0.914 -1.247", "Hf 0.000 1.828 -1.247", "Hf -1.583 -0.914 -1.247", "Hf 1.610 0.930 1.363", "Hf 0.000 -1.859 1.363", "Hf -1.610 0.930 1.363", "N 0.000 0.000 2.786", "N 1.604 0.926 -2.586", "N 0.000 -1.852 -2.586", "N -1.604 0.926 -2.586", "N 1.606 2.788 -0.021", "N -1.611 -2.784 -0.021", "N 3.217 -0.003 -0.021", "N 1.611 -2.784 -0.021", "N -3.217 -0.003 -0.021", "N -1.606 2.788 -0.021", "Hf 3.198 1.846 -1.276", "Hf 0.000 -3.693 -1.276", "Hf -3.198 1.846 -1.276", "Hf 0.000 0.000 -3.908", "Hf 3.206 -1.851 1.371", "Hf 0.000 3.702 1.371", "Hf -3.206 -1.851 1.371"], "at_the_reference": ["C 0.000 0.000 0.000", "Hf 1.582 0.913 1.294", "Hf 0.000 -1.827 1.294", "Hf 1.582 -0.913 -1.294", "Hf -1.582 0.913 1.294", "Hf 0.000 1.827 -1.294", "Hf -1.582 -0.913 -1.294", "N 1.606 0.927 -2.626", "N 1.606 -0.927 2.626", "N 0.000 -1.855 -2.626", "N 0.000 1.855 2.626", "N -1.606 0.927 -2.626", "N -1.606 -0.927 2.626", "N 1.611 2.790 0.000", "N -1.611 -2.790 0.000", "N 3.222 0.000 0.000", "N 1.611 -2.790 0.000", "N -3.222 0.000 0.000", "N -1.611 2.790 0.000", "Hf 0.000 0.000 3.909", "Hf 0.000 0.000 -3.909", "Hf 3.195 1.844 -1.311", "Hf 0.000 -3.689 -1.311", "Hf -3.195 1.844 -1.311", "Hf 3.195 -1.844 1.311", "Hf 0.000 3.689 1.311", "Hf -3.195 -1.844 1.311"]}, "notes_on_the_results": {"doubts": ["The two farthest sites differ by 0.045 eV, or 28% of the largest energy near the fault, so the reference is that uncertain."]}, "run_times": ["r²SCAN relaxation of the perfect crystal, in the DFT code (2 atoms): 21 s on 8 vCPUs (AMD EPYC).", "a search of a boundary's structures on the learned potential PET-MAD (28 atoms): 53 s on 16 vCPUs (AMD EPYC).", "r²SCAN relaxation of a fault, with single points of it and of the perfect crystal, in the DFT code (28 atoms): 845 s on 16 vCPUs (AMD EPYC).", "a search of a guest's sites and forms on the learned potential PET-MAD (252 atoms): 65 s on 16 vCPUs (Intel Xeon).", "r²SCAN runs of the wide cell without a guest, in the DFT code, 2 runs (252 atoms): 142 to 1,404 s each on 16 vCPUs (AMD EPYC).", "r²SCAN relaxation and single point of a guest at one site, in the DFT code, 4 runs (252 atoms): 95 to 140 s each on one H100.", "PBEsol search for the perfect crystal's volume, in the DFT code (2 atoms): 9 s on 8 vCPUs (AMD EPYC).", "PBEsol single points on r²SCAN's structures, in the DFT code (252 atoms): 2,731 s on 16 vCPUs (Intel Xeon).", "PBEsol single points on r²SCAN's structures, in the DFT code, 2 runs (252 atoms): 69 to 80 s each on one H100.", "RPBE search for the perfect crystal's volume, in the DFT code (2 atoms): 13 s on 8 vCPUs (AMD EPYC).", "RPBE single points on r²SCAN's structures, in the DFT code (252 atoms): 2,333 s on 16 vCPUs (AMD EPYC 9755).", "RPBE single points on r²SCAN's structures, in the DFT code, 2 runs (252 atoms): 71 to 73 s each on one H100."]}